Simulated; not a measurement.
{"subject": "Segregation of Ru to the Σ11 (332)[1-10] symmetric tilt boundary of Cu (fcc)", "series": ["Guests at the Σ11 (332)[1-10] symmetric tilt boundary of Cu (fcc), in which the guest changes", "Ru at the grain boundaries of Cu (fcc), in which the boundary changes", "Ru at the Σ11 (332)[1-10] symmetric tilt boundary of fcc metals, in which the host changes"], "method": "Plane-wave PAW r²SCAN, at a cutoff of 450 eV, with no spin–orbit coupling, zero-point energy or entropy. The periodic cell has 248 sites and one guest for every 1.20 nm² of the boundary, 10.1 Å from its images. Its size is fixed, and its second boundary, whose atoms are held, is 12.1 Å away. The learned potential PET-MAD proposed forms at the boundary from 25 starts. r²SCAN relaxed 7 of those forms, mostly the likeliest to be lowest. The perfect crystal, in a cell of 108 sites, was searched likewise. The starts had the guest both on sites and in holes, and an atom that it replaces goes to the perfect crystal. A guest beside a vacancy wasn't tried, and a large one may lie lower there. Relaxations ran to 0.015 eV/Å, looser than the program's default, on 4 k-points with a Gaussian smearing of 0.25 eV. Each energy is a single point on 21 k-points, at a smearing of 0.15 eV, with a search for lower electronic states, extrapolated to no smearing. In those the program solves a few k-points and interpolates to the rest, which isn't its default, and the search's trials take a coarser mesh. The other cells' meshes are about as dense. The other methods are such single points on r²SCAN's lowest structures, scaled to their own volume of Cu: PBEsol (360 eV, lengths × 0.9964) and RPBE (360 eV, lengths × 1.0269). Neighbours are an element's atoms up to 1.25 times as far as its nearest. A segregation energy is a form's energy less that of the guest's lowest form in the perfect crystal, so a negative one means that the boundary binds it. Whether the guest would dissolve or precipitate isn't tested.", "known_errors": "In our tests on 14 cases in metals, twice the area moved the lowest segregation energy by 0.04 eV on average (6% of the mean size, and at most 0.20 eV), and the change in the work of separation by 0.05 eV on average (5% of the mean size, and at most 0.39 eV). Harder searches on other potentials found a form over 0.05 eV lower, in the bulk or at the boundary, in none of 40 random cases, and on the faces in 1 of 40.", "lab_check": "This sort missed its lab check, of segregation energies in metals. Differences between guests' enthalpies in one metal were off by 0.43 eV, or 139% of their measured size. The median of three of our higher-energy boundaries stood for a polycrystal. Ours is the lowest site's energy at 0 K, while a measurement is made hot, and averages over many sites.", "clean_boundary": {"method": "r²SCAN", "crystal": "fcc", "sigma": 11, "disorientation_deg": 50.48, "energy_J_m2": 0.771, "excess_volume_A": 0.24, "work_of_separation_J_m2": 2.65, "roomiest_hole_radius_A": 2.02, "roomiest_hole_radius_in_the_bulk_A": 1.79, "repeat_in_coincidence_cells": 1, "found_by": "A search of 1,352 trials on interatomic potentials, ranked by the learned PET-MAD, varied the grains' slide, the boundary's number of atoms and its repeat, at the crystal's composition. r²SCAN relaxed the lowest candidates, and this is the lowest of those that ended soundly, or the simplest that ties with it."}, "in_the_perfect_crystal": [{"form": "in place of Cu", "r²SCAN": {"site_without_the_guest": {"neighbours": "12 Cu at a mean 2.53 Å", "Voronoi_volume_A3": 11.4}, "guest_to_neighbours_A": {"Cu": [2.55, 2.55, 2.56, 2.56, 2.56, 2.56, 2.56, 2.56, 2.56, 2.56, 2.56, 2.56]}, "guest_Voronoi_volume_A3": 11.8, "largest_move_of_the_host_A": 0.03, "guest_Bader_charge_e": -0.25, "guest_Hirshfeld_moment_muB": 0.0}, "PBEsol": {"guest_Hirshfeld_moment_muB": 0.0}, "RPBE": {"guest_Hirshfeld_moment_muB": 0.0}}], "at_the_boundary": [{"form": "in place of Cu, 1.5 Å from the plane (the roomiest site)", "such_places_per_nm2": 6.67, "r²SCAN": {"site_without_the_guest": {"neighbours": "12 Cu at a mean 2.63 Å", "Voronoi_volume_A3": 12.9}, "guest_to_neighbours_A": {"Cu": [2.53, 2.53, 2.55, 2.55, 2.6, 2.61, 2.63, 2.64, 2.7, 2.7, 2.84, 2.87, 3.07]}, "guest_Voronoi_volume_A3": 13.2, "largest_move_of_the_host_A": 0.05, "guest_Bader_charge_e": -0.2, "guest_Hirshfeld_moment_muB": 0.0, "segregation_energy_eV": -0.06}, "PBEsol": {"guest_Hirshfeld_moment_muB": 0.0}, "RPBE": {"guest_Hirshfeld_moment_muB": 0.0}}, {"form": "in place of Cu, 3.3 Å from the plane", "such_places_per_nm2": 6.67, "r²SCAN": {"site_without_the_guest": {"neighbours": "12 Cu at a mean 2.54 Å", "Voronoi_volume_A3": 11.5}, "guest_to_neighbours_A": {"Cu": [2.54, 2.54, 2.54, 2.55, 2.55, 2.56, 2.56, 2.57, 2.58, 2.58, 2.61, 2.61]}, "guest_Voronoi_volume_A3": 11.9, "largest_move_of_the_host_A": 0.05, "guest_Bader_charge_e": -0.24, "guest_Hirshfeld_moment_muB": 0.0, "segregation_energy_eV": -0.02}}, {"form": "in place of Cu, 3.6 Å from the plane", "such_places_per_nm2": 6.67, "r²SCAN": {"site_without_the_guest": {"neighbours": "12 Cu at a mean 2.56 Å", "Voronoi_volume_A3": 11.9}, "guest_to_neighbours_A": {"Cu": [2.5, 2.52, 2.52, 2.55, 2.55, 2.61, 2.61, 2.62, 2.62, 2.66, 2.67, 2.68]}, "guest_Voronoi_volume_A3": 12.3, "largest_move_of_the_host_A": 0.06, "guest_Bader_charge_e": -0.23, "guest_Hirshfeld_moment_muB": 0.0, "segregation_energy_eV": -0.01}}, {"form": "in place of Cu, 0.7 Å from the plane", "such_places_per_nm2": 6.67, "r²SCAN": {"site_without_the_guest": {"neighbours": "12 Cu at a mean 2.55 Å", "Voronoi_volume_A3": 11.8}, "guest_to_neighbours_A": {"Cu": [2.53, 2.53, 2.55, 2.55, 2.55, 2.55, 2.59, 2.6, 2.61, 2.62, 2.63, 2.63]}, "guest_Voronoi_volume_A3": 12.2, "largest_move_of_the_host_A": 0.04, "guest_Bader_charge_e": -0.25, "guest_Hirshfeld_moment_muB": 0.0, "segregation_energy_eV": 0.01}}, {"form": "in place of Cu, 3.0 Å from the plane (the tightest site)", "such_places_per_nm2": 6.67, "r²SCAN": {"site_without_the_guest": {"neighbours": "12 Cu at a mean 2.53 Å", "Voronoi_volume_A3": 11.4}, "guest_to_neighbours_A": {"Cu": [2.53, 2.53, 2.54, 2.55, 2.55, 2.55, 2.55, 2.57, 2.57, 2.57, 2.57, 2.61]}, "guest_Voronoi_volume_A3": 11.8, "largest_move_of_the_host_A": 0.06, "guest_Bader_charge_e": -0.24, "guest_Hirshfeld_moment_muB": 0.0, "segregation_energy_eV": 0.03}}, {"form": "in place of Cu, 1.4 Å from the plane", "such_places_per_nm2": 6.67, "r²SCAN": {"site_without_the_guest": {"neighbours": "12 Cu at a mean 2.54 Å", "Voronoi_volume_A3": 11.5}, "guest_to_neighbours_A": {"Cu": [2.5, 2.5, 2.51, 2.55, 2.55, 2.55, 2.55, 2.58, 2.59, 2.59, 2.67, 2.67]}, "guest_Voronoi_volume_A3": 12.0, "largest_move_of_the_host_A": 0.06, "guest_Bader_charge_e": -0.25, "guest_Hirshfeld_moment_muB": 0.0, "segregation_energy_eV": 0.04}}], "lowest_form": {"segregation_energy_eV": {"r²SCAN": -0.06, "PBEsol": -0.06, "RPBE": 0.02}, "agreement": "In r²SCAN and PBEsol the boundary binds the guest. In RPBE the value is within 0.05 eV of zero. They span 0.08 eV, or 133% of the largest."}, "cohesion": {"method": "The cell is parted at the weakest cut that was found for the clean boundary (others may be as weak) by 13 Å of vacuum, with a dipole correction, and relaxed. The change in the work of separation is the guest's energy on the faces less that in its lowest form at the boundary (Rice and Wang's measure), so a positive one strengthens it and a negative one embrittles it. This is ideal brittle parting, with no plasticity, and it matters only as far as the guest gathers there. r²SCAN relaxed 4 of the potential's forms on the faces.", "lab_check": "This sort passed its lab check, of the sign of a guest's effect on cohesion in metals. Most of those measurements are loose, and the size of the change is unchecked.", "with_the_guest_in_its_lowest_form_on_or_just_under_either_face": {"form": "in place of Cu, 1.7 Å beneath the outermost plane of a face", "r²SCAN": {"site_without_the_guest": {"neighbours": "11 Cu at a mean 2.52 Å", "Voronoi_volume_A3": 12.4}, "guest_to_neighbours_A": {"Cu": [2.5, 2.5, 2.52, 2.52, 2.54, 2.54, 2.55, 2.55, 2.59, 2.59, 2.61]}, "guest_Voronoi_volume_A3": 12.8, "largest_move_of_the_host_A": 0.05, "guest_Bader_charge_e": -0.27, "guest_Hirshfeld_moment_muB": 0.0, "change_in_work_function_eV": 0.05, "segregation_energy_eV": 0.04}, "PBEsol": {"guest_Hirshfeld_moment_muB": 0.0}, "RPBE": {"guest_Hirshfeld_moment_muB": 0.0}, "change_in_work_of_separation_eV_per_guest": {"r²SCAN": 0.1, "PBEsol": 0.11, "RPBE": 0.05}, "at_this_coverage": {"r²SCAN": {"J_m2": 0.01, "percent_of_the_clean_work": 0.5}}, "agreement": "In r²SCAN and PBEsol it raises the work of separation of the boundary. In RPBE the value is within 0.05 eV of zero. They span 0.06 eV, or 55% of the largest."}, "with_the_guest_left_where_that_cut_finds_it": {"form": "in place of Cu, 1.4 Å beneath the outermost plane of a face, though open to the vacuum", "r²SCAN": {"site_without_the_guest": {"neighbours": "9 Cu at a mean 2.52 Å"}, "guest_to_neighbours_A": {"Cu": [2.53, 2.53, 2.53, 2.53, 2.53, 2.54, 2.55, 2.55, 2.58]}, "largest_move_of_the_host_A": 0.06, "guest_Bader_charge_e": -0.2, "guest_Hirshfeld_moment_muB": 0.93, "change_in_work_function_eV": 0.02, "segregation_energy_eV": 0.38}, "PBEsol": {"guest_Hirshfeld_moment_muB": 0.0}, "RPBE": {"guest_Hirshfeld_moment_muB": 0.0}, "change_in_work_of_separation_eV_per_guest": {"r²SCAN": 0.44, "PBEsol": 0.49, "RPBE": 0.42}, "at_this_coverage": {"r²SCAN": {"J_m2": 0.06, "percent_of_the_clean_work": 2.2}}, "agreement": "The methods agree on the sign. In r²SCAN, PBEsol and RPBE it raises the work of this parting, which isn't the easiest. They span 0.07 eV, or 14% of the largest."}}, "structure": {"about": "The lowest form at the boundary, relaxed in r²SCAN, in Å, from the guest outwards. The boundary is normal to z.", "cell": [[10.113, 0.0, 0.0], [5.057, 11.859, 0.0], [0.0, 0.0, 24.108]], "atoms": "Ru 0.00 0.00 0.00; Cu 1.29 -1.97 -0.93; Cu -1.29 -1.97 -0.93; Cu -2.55 0.05 -0.03; Cu 2.55 0.05 -0.03; Cu -1.27 0.79 2.13; Cu 1.28 0.79 2.13; Cu -1.27 2.30 0.05; Cu 1.28 2.31 0.05; Cu -1.26 1.13 -2.10; Cu 1.27 1.13 -2.10; Cu 0.00 -1.30 2.53; Cu 0.00 -0.92 -2.72; Cu 0.00 -2.95 0.86; Cu 0.00 2.94 2.06; Cu 2.53 -1.32 2.52; Cu -2.53 -1.32 2.53; Cu 0.00 3.36 -1.83; Cu -2.53 -0.92 -2.73; Cu 2.53 -0.92 -2.73; Cu -2.53 -2.99 0.86; Cu 2.54 -2.99 0.87; Cu 0.00 -4.16 -1.24; Cu -3.80 -1.93 -0.91; Cu 3.80 -1.93 -0.91; Cu -2.53 2.95 2.06; Cu 2.53 2.95 2.06; Cu -3.79 0.78 2.11; Cu 3.80 0.78 2.11; Cu -3.79 2.30 0.05; Cu 3.80 2.30 0.05; Cu -3.79 1.13 -2.11; Cu 3.80 1.13 -2.11; Cu 0.00 1.79 4.17; Cu -2.53 3.37 -1.83; Cu -1.26 -3.08 -3.16; Cu 1.27 -3.08 -3.16; Cu 2.53 3.37 -1.83; Cu 0.01 4.61 0.40; Cu 0.00 2.23 -4.05; Cu -1.26 -0.36 4.45; Cu 1.27 -0.35 4.45; Cu -1.26 0.12 -4.56; Cu 1.27 0.12 -4.56; Cu -1.26 -3.62 2.87; Cu 1.26 -3.62 2.87; Cu -2.53 -4.16 -1.24; Cu 2.54 -4.16 -1.24; Cu 5.06 0.06 -0.03; Cu -2.53 1.79 4.16; Cu 2.53 1.79 4.16; Cu -2.52 4.61 0.39; Cu -2.52 2.23 -4.05; Cu 2.53 2.23 -4.05; Cu 2.54 4.61 0.39; Cu -1.26 -5.14 0.81; Cu 1.26 -5.14 0.81; Cu 0.00 -2.55 4.75; Cu 0.00 -1.99 -5.07; Cu -1.26 4.01 3.82; Cu 1.26 4.01 3.82; Cu -5.06 -1.32 2.53; Cu -3.79 -3.07 -3.15; Cu -5.05 -0.92 -2.73; Cu -3.79 -0.36 4.44; Cu 3.79 -0.36 4.44; Cu -1.26 5.56 -1.52; Cu 1.27 5.56 -1.52; Cu -1.26 4.42 -3.75; Cu 1.27 4.42 -3.75; Cu -3.79 0.12 -4.57; Cu -5.06 -2.99 0.87; Cu 3.80 0.12 -4.57; Cu -2.52 -2.56 4.75; Cu 2.53 -2.55 4.75; Cu -3.79 -3.62 2.87; Cu -2.52 -1.99 -5.07; Cu 2.53 -1.99 -5.07; Cu 5.06 2.95 2.06; Cu 0.01 -5.26 -3.46; Cu 5.06 3.37 -1.84; Cu 0.00 0.69 6.39; Cu -3.79 -5.15 0.81; Cu 0.00 1.16 -6.41; Cu 0.00 -5.86 2.95; Cu -5.05 -4.15 -1.24; Cu 3.80 4.01 3.83; Cu -2.52 -5.26 -3.46; Cu 2.54 -5.26 -3.46; Cu 5.06 1.79 4.16; Cu -1.26 2.87 6.08; Cu 1.27 2.87 6.08; Cu 5.06 4.61 0.39; Cu 5.06 2.23 -4.06; Cu -2.53 0.69 6.38; Cu 2.53 0.69 6.38; Cu 3.80 5.57 -1.52; Cu 3.80 4.42 -3.75; Cu -1.26 -4.19 -5.39; Cu 1.27 -4.19 -5.39; Cu -1.26 3.31 -5.98; Cu 1.27 3.31 -5.98; Cu -1.26 -1.50 6.67; Cu 1.27 -1.50 6.67; Cu -2.52 1.16 -6.41; Cu 2.53 1.16 -6.41; Cu -2.52 -5.86 2.96; Cu 2.53 -5.86 2.96; Cu -1.26 -4.79 5.03; Cu 1.27 -4.79 5.03; Cu -1.26 -0.89 -7.02; Cu 1.27 -0.89 -7.02; Cu -5.05 -2.56 4.76; Cu -5.05 -1.99 -5.07; Cu 0.00 5.02 5.65; Cu -6.32 -3.07 -3.15; Cu -3.79 2.87 6.08; Cu 3.80 2.87 6.08; Cu -3.79 -4.18 -5.38; Cu 3.80 3.31 -5.98; Cu -3.79 -1.50 6.67; Cu 3.80 -1.50 6.67; Cu -6.32 -3.62 2.87; Cu 0.00 5.49 -5.67; Cu 0.00 -3.69 6.98; Cu -3.79 -4.79 5.04; Cu 0.00 -3.12 -7.30; Cu -2.52 5.02 5.65; Cu 2.53 5.02 5.65; Cu -3.79 -0.89 -7.01; Cu 3.80 -0.89 -7.01; Cu -5.05 -5.25 -3.46; Cu 5.06 0.69 6.38; Cu -6.32 -5.15 0.81; Cu 5.06 1.16 -6.40; Cu -5.05 -5.86 2.96; Cu -2.52 -3.69 6.98; Cu -2.52 5.49 -5.67; Cu 2.53 -3.69 6.98; Cu 2.53 5.49 -5.67; Cu -2.52 -3.12 -7.30; Cu 2.53 -3.12 -7.30; Cu 6.32 4.01 3.82; Cu 6.33 5.56 -1.53; Cu 6.33 4.42 -3.75; Cu -1.26 1.75 8.31; Cu 1.27 1.75 8.31; Cu -1.26 2.17 -8.23; Cu 1.27 2.17 -8.23; Cu 0.00 -0.43 8.60; Cu 0.00 3.95 8.00; Cu -2.53 -0.43 8.60; Cu 2.53 -0.43 8.60; Cu 0.00 4.39 -7.89; Cu 5.06 5.02 5.65; Cu 0.00 0.19 -9.09; Cu -2.53 3.95 8.00; Cu 2.53 3.95 8.00; Cu -6.32 -4.18 -5.38; Cu -3.79 1.75 8.30; Cu 3.80 1.75 8.30; Cu 6.32 3.31 -5.98; Cu -3.79 2.17 -8.23; Cu 3.80 2.17 -8.23; Cu -1.26 -2.61 8.90; Cu 1.27 -2.61 8.90; Cu -1.26 -5.33 -7.61; Cu 1.27 -5.33 -7.61; Cu -5.05 -3.69 6.98; Cu 5.06 5.49 -5.67; Cu -2.52 4.39 -7.89; Cu 2.53 4.39 -7.89; Cu -6.32 -4.79 5.04; Cu -5.05 -3.12 -7.30; Cu -2.52 0.19 -9.09; Cu 2.53 0.19 -9.09; Cu -1.26 -2.06 -9.18; Cu 1.27 -2.06 -9.18; Cu -1.26 -5.80 7.49; Cu 1.27 -5.80 7.49; Cu -5.05 -0.43 8.59; Cu -3.79 -2.61 8.90; Cu 3.80 -2.61 8.90; Cu -3.79 -5.32 -7.61; Cu -3.79 -2.06 -9.18; Cu 3.80 -2.06 -9.18; Cu -3.79 -5.80 7.49; Cu 5.06 3.95 8.00; Cu 5.06 4.39 -7.90; Cu 5.06 0.19 -9.09; Cu 0.00 -4.36 -9.52; Cu 0.00 -4.76 9.33; Cu 0.01 3.23 -10.00; Cu 0.00 2.81 10.22; Cu -1.26 0.61 10.53; Cu 1.27 0.61 10.53; Cu -2.52 -4.36 -9.52; Cu -2.52 -4.76 9.33; Cu 2.53 -4.76 9.33; Cu 2.53 -4.36 -9.52; Cu -2.52 3.23 -10.00; Cu 2.53 3.23 -10.00; Cu -2.52 2.81 10.22; Cu 2.53 2.81 10.22; Cu 0.01 -1.54 10.82; Cu -3.79 0.61 10.53; Cu 3.80 0.61 10.53; Cu -2.52 -1.53 10.82; Cu -1.26 5.04 9.94; Cu 2.53 -1.53 10.82; Cu 1.27 5.04 9.94; Cu -6.32 -5.32 -7.61; Cu -1.26 -0.53 -11.24; Cu 1.27 -0.53 -11.24; Cu -6.32 -5.80 7.49; Cu -1.26 5.40 -9.95; Cu 1.27 5.40 -9.95; Cu 0.00 -2.70 -11.19; Cu -5.05 -4.36 -9.52; Cu -5.05 -4.76 9.33; Cu 5.06 3.23 -10.00; Cu 5.06 2.81 10.22; Cu 0.00 1.57 -11.66; Cu 3.80 5.04 9.94; Cu -2.52 -2.70 -11.19; Cu 2.53 -2.70 -11.19; Cu -1.26 -3.76 11.15; Cu 1.27 -3.76 11.15; Cu -3.79 -0.53 -11.24; Cu 3.80 -0.53 -11.24; Cu 3.80 5.40 -9.95; Cu -2.52 1.57 -11.66; Cu -5.05 -1.53 10.82; Cu 2.53 1.57 -11.66; Cu -3.79 -3.76 11.15; Cu -5.05 -2.70 -11.19; Cu -1.26 3.87 -12.01; Cu 1.27 3.87 -12.01; Cu 5.06 1.57 -11.66; Cu 6.32 5.04 9.94; Cu 6.33 5.40 -9.95; Cu 3.80 3.87 -12.01; Cu 0.00 -5.74 12.02; Cu -6.32 -3.75 11.15; Cu -2.52 -5.74 12.02; Cu 2.53 -5.74 12.02; Cu 6.33 3.87 -12.01; Cu -5.05 -5.74 12.02"}, "run_times": ["relaxations with the learned potential PET-MAD, which propose the guest's sites, 3 runs (108 to 248 atoms): 247 to 363 s each on 16 vCPUs (AMD EPYC, Intel Xeon).", "r²SCAN relaxation, 4 runs (108 to 109 atoms): 95 to 353 s each on 8 vCPUs (AMD EPYC).", "r²SCAN single point, with a search for lower electronic states, in the DFT code (108 atoms): 354 s on 16 vCPUs (AMD EPYC).", "r²SCAN single point, with a search for lower electronic states, in the DFT code, 2 runs (108 to 248 atoms): 28 to 106 s each on one H200.", "PBEsol stresses of the perfect crystal, for its lattice, in the DFT code (1 atoms): 4 s on 16 vCPUs (AMD EPYC).", "PBEsol single point, with a search for lower electronic states, in the DFT code, 2 runs (108 atoms): 319 to 565 s each on 8 vCPUs (AMD EPYC).", "RPBE stresses of the perfect crystal, for its lattice, in the DFT code (1 atoms): 5 s on 16 vCPUs (AMD EPYC).", "RPBE single point, with a search for lower electronic states, in the DFT code, 2 runs (108 atoms): 466 to 758 s each on 8 vCPUs (AMD EPYC).", "r²SCAN relaxation (248 atoms): 231 s on 16 vCPUs (AMD EPYC).", "r²SCAN relaxation, 7 runs (248 atoms): 443 to 3,885 s each on 32 vCPUs (AMD EPYC, Intel Xeon).", "r²SCAN relaxation, 6 runs (248 atoms): 18 to 62 s each on one H100.", "r²SCAN single point, with a search for lower electronic states, in the DFT code (248 atoms): 1,270 s on 32 vCPUs (Intel Xeon).", "r²SCAN single point, with a search for lower electronic states, in the DFT code, 9 runs (248 atoms): 60 to 162 s each on one H100.", "PBEsol single point, with a search for lower electronic states, in the DFT code, 3 runs (248 atoms): 44 to 64 s each on one H100.", "PBEsol single point, with a search for lower electronic states, in the DFT code, 2 runs (248 atoms): 46 to 56 s each on one H200.", "RPBE single point, with a search for lower electronic states, in the DFT code, 3 runs (248 atoms): 56 to 88 s each on one H100.", "RPBE single point, with a search for lower electronic states, in the DFT code, 2 runs (248 atoms): 44 to 61 s each on one H200.", "r²SCAN relaxation (248 atoms): 18 s on one H200."]}